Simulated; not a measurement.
{"reaction": "SiCl3(CH2CH2CH3) + Si(NH2)4 → Si(NH2)3(NHSiCl2(CH2CH2CH3)) + HCl", "site": "Si(NH2)4 stands for an amino group. The surface is silicon nitride.", "what": "Exchange. It breaks Si–Cl and H–N, and makes Si–N and H–Cl.", "about": "In area-selective deposition, unwanted growth often starts at a few sites or flaws of the surface that should stay bare. This is one first reaction at such a site, of a precursor, a fragment of one, an inhibitor, a co-reactant or a by-product. The second reactant is a small molecule that stands for one site of a surface, and its other groups only cap the bonds that would go on into the solid. It's free in the gas, so it lacks the solid's stiffness, crowding and neighbouring sites, and a cap that bends round and binds can set a value or a trend. Each molecule is taken as a monomer, though some dimerise, as many of Al's do. The entropies and rates are those of two free molecules, so they don't give a chance of sticking to a surface. The reaction was listed by rule, so the same pair may react faster in another way, and its molecules may never have been made. A complex may be held by a cap, and needn't be the lowest. Formulas show which atoms were joined at the start, and no multiple bonds.", "method": {"program": "PySCF 2.15.1, in Gaussian basis sets with density fitting. Elements beyond Kr have scalar-relativistic core potentials, and lighter ones no relativity.", "search": "The learned potential OrbMol-v2 searched each molecule's shapes, conformers and spins. It sought the path from random guesses with the bonds half made, and by drawing the free molecules together, and followed each saddle down on both sides. Isomers of one complex are taken to interconvert freely.", "structures": "The lowest few forms of each molecule and the lowest path's saddles were relaxed in ωB97X-D3(BJ), in def2-TZVP with def2-SVP on C and H. So were that path's intermediates, and the reactants' complex and the deepest one where the potential binds them by over 34 kJ/mol, in one whole spin. That functional also gave the harmonic vibrations (by finite differences), the dipoles, the Mayer bond orders and the Hirshfeld charges, whose free atoms are spherical, spin-restricted Hartree–Fock ones.", "energies": "Single points on those structures in def2-TZVPD, with no counterpoise correction. ωB97M-V is the main method, and each molecule has the spin that is lowest in it. Open shells are unrestricted, and so is a singlet saddle, pair's complex or molecule with a partly filled d shell, where ωB97X-D3(BJ) finds that lower. Those states were tested for stability only in that functional, from which the others start. The d⁰ molecules of Cr, Ru and Os were tested too, unless a doubt says otherwise, but are taken as open shells only where all four functionals prefer that by 8 kJ/mol or more, since exact exchange favours it. Other singlet molecules are restricted and untested. r²SCAN has no exact exchange, and usually puts barriers too low. Spin–orbit coupling is left out, but for the levels of free O, OH and halogen atoms, which are from separate first-order PBE0 runs in our DFT code.", "thermal_terms": "Ideal gases at 1 bar, of rigid rotors with unscaled harmonic vibrations, each in one conformer. The entropy of modes under about 100 cm⁻¹ is damped by Grimme's formula. All the methods share these terms.", "rates": "Transition-state theory from the free reactants over each saddle, with Eckart's tunnelling. That is in series with their meeting, as hard spheres 5 Å across, and with the products' parting, by detailed balance with such a meeting (or for a single product, with its falling apart at kT/h). They're forward rates, in the limit of high pressure, with any complex in a steady state. An error of 10 kJ/mol changes one eightfold at 300 °C. The shared entropies' error can be tenfold too, and isn't in the spread."}, "known_errors": ["Against measurements on small molecules, ωB97M-V missed three of our five marks. Its reaction enthalpies are off by 7 kJ/mol on average (8%) in 27 cases with no transition metal, which passed, and by 20 (24%) in 14 with one, which missed. Its 16 rates of abstraction are off threefold on average, which passed. Its 12 other rates are off twentyfold, and their changes between like cases by 106%, which missed. The worst are its only two of transition metals: Ti(NMe2)4 with NH3 is ten million times too slow, for no known reason, and Fe(CO)4 with H2, which changes spin, 20,000 times too fast. Its 20 activation energies are off by 7 kJ/mol (42%), which missed. In that order CCSD(T), which lacks that Ti case, is off by 6%, 16%, elevenfold, eightfold and 21%. Four more cases have no calculated rate. Nearly all the rates are of silanes and germanes, and none is of Mo, W, Ru, Rh or Ir, nor of an exchange between centres, a silylation, an addition to an oxo or a transfer of O.", "In 47 random cases with a rate, most of them small, a separate search from other random starts gave one over ten times higher in 1 (2%), by 300,000 times, and over ten times lower in 2.", "DFT refines only the potential's lowest saddle for a stage, unless that fails. ", "No site's model was checked against a measurement on a surface. So a small difference between two sites may be chance."], "molecules": {"SiCl3(CH2CH2CH3)": {"spin": "singlet", "reacting_bonds": ["Si–Cl 2.04 Å, order 1.20"], "charges_e": ["Si +0.36"], "dipole_D": 2.25, "symmetry_number": 1}, "Si(NH2)4": {"spin": "singlet", "reacting_bonds": ["H–N 1.01 Å, order 0.95"], "dipole_D": 0.01, "symmetry_number": 4}, "Si(NH2)3(NHSiCl2(CH2CH2CH3))": {"spin": "singlet", "reacting_bonds": ["Si–N 1.70 Å, order 1.24"], "charges_e": ["Si +0.40"], "dipole_D": 3.24, "symmetry_number": 1}, "HCl": {"spin": "singlet", "reacting_bonds": ["H–Cl 1.28 Å, order 0.99"], "dipole_D": 1.26, "symmetry_number": 1}}, "reaction_enthalpy_at_298_K_kJ_mol": {"ωB97M-V": 3.3, "PW6B95-D3(BJ)": 4.8, "PBE0-D3(BJ)": 5.2, "r²SCAN-D4": 7.4, "range": "4.1 kJ/mol, of values near zero", "signs": "agree"}, "of_which_zero_point_kJ_mol": -9.6, "reaction_entropy_at_298_K_J_mol_K": -24.9, "ωB97M-V_reaction_free_energy_at_1_bar_kJ_mol": {"100 °C": 13.3, "200 °C": 16.7, "300 °C": 20.2, "400 °C": 23.6}, "paths": [{"whole_spin": "singlet", "tries": 272, "path": "The lowest found. A lower one may exist.", "stages": [{"saddle_between": "the reactants' complex and an intermediate that of the reacting bonds has only the old H–N and the new Si–N, by descents on the potential, whose saddle is like this one", "imaginary_mode_cm-1": "116i", "enthalpy_over_the_free_reactants_at_298_K_kJ_mol": {"ωB97M-V": 22.9, "PW6B95-D3(BJ)": 22.9, "PBE0-D3(BJ)": 17.8, "r²SCAN-D4": 23.4, "range": "5.6 kJ/mol, 26% of their mean size", "signs": "agree"}, "of_which_zero_point_kJ_mol": 6.5, "entropy_at_298_K_J_mol_K": -186.3, "parting": ["Si–Cl 2.95 Å, order 0.26", "H–N 1.06 Å, order 0.77"], "forming": ["Si–N 1.82 Å, order 0.94", "H–Cl 1.98 Å, order 0.24"], "charge_on_the_first_reactants_atoms_e": -0.31, "structure_Å": "C 0.00 0.00 0.00; H -0.92 0.50 -0.34; H 0.43 0.60 0.81; H 0.72 0.00 -0.84; C -0.31 -1.42 0.47; H -1.01 -1.38 1.31; H 0.62 -1.90 0.83; C -0.93 -2.28 -0.65; H -0.25 -2.33 -1.52; H -1.89 -1.86 -0.97; Si -1.19 -4.03 -0.11; Cl -3.63 -2.78 0.98; Cl -2.45 -5.18 -1.21; Cl 0.68 -4.92 -0.35; N -1.28 -7.29 1.34; H -1.69 -7.50 0.45; H -0.29 -7.51 1.35; Si -1.91 -6.01 2.26; N -1.36 -4.34 1.67; H -2.12 -3.65 1.91; H -0.48 -4.12 2.14; N -3.57 -5.83 2.14; H -3.98 -4.98 1.77; H -4.23 -6.56 2.35; N -1.13 -6.11 3.78; H -0.82 -7.01 4.10; H -1.44 -5.54 4.55"}, {"saddle_between": "an intermediate that of the reacting bonds has only the old H–N and the new Si–N and the products' complex, by descents on the potential, whose saddle is like this one", "imaginary_mode_cm-1": "229i", "enthalpy_over_the_free_reactants_at_298_K_kJ_mol": {"ωB97M-V": -6.4, "PW6B95-D3(BJ)": -4.8, "PBE0-D3(BJ)": -18.1, "r²SCAN-D4": -17.0, "range": "13.3 kJ/mol, 115% of their mean size", "signs": "agree"}, "of_which_zero_point_kJ_mol": -4.8, "entropy_at_298_K_J_mol_K": -178.4, "parting": ["Si–Cl 3.80 Å, order 0.03", "H–N 1.22 Å, order 0.47"], "forming": ["Si–N 1.77 Å, order 1.04", "H–Cl 1.63 Å, order 0.53"], "charge_on_the_first_reactants_atoms_e": -0.23, "structure_Å": "C 0.00 0.00 0.00; H -0.24 1.05 -0.24; H 0.33 -0.49 -0.93; H -0.93 -0.49 0.33; C 1.07 -0.08 1.08; H 2.00 0.40 0.72; H 1.33 -1.13 1.28; C 0.63 0.59 2.39; H -0.27 0.12 2.81; H 0.38 1.65 2.22; Si 1.92 0.56 3.70; Cl 3.55 1.66 3.16; Cl -1.48 0.75 5.38; Cl 2.58 -1.35 4.04; N 0.41 3.44 4.33; H -0.51 3.05 4.16; H 0.42 4.43 4.13; Si 1.23 2.86 5.71; N 1.33 1.10 5.28; H 0.14 0.83 5.32; H 1.76 0.57 6.04; N 2.70 3.70 5.84; H 3.25 3.91 5.02; H 3.25 3.65 6.68; N 0.56 2.77 7.27; H 0.54 3.59 7.85; H -0.29 2.23 7.37"}], "lowest_complexes_found": [{"what": "the products' complex", "enthalpy_over_the_free_reactants_at_298_K_kJ_mol": {"ωB97M-V": -26.0, "PW6B95-D3(BJ)": -25.3, "PBE0-D3(BJ)": -36.4, "r²SCAN-D4": -35.9, "range": "11.1 kJ/mol, 36% of their mean size", "signs": "agree"}, "entropy_at_298_K_J_mol_K": -160.2, "parting": ["Si–Cl 4.94 Å, order 0.00", "H–N 2.89 Å, order 0.00"], "forming": ["Si–N 1.70 Å, order 1.24", "H–Cl 1.39 Å, order 0.78"], "charge_on_the_first_reactants_atoms_e": -0.15}]}], "rates": {"°C": [100, 200, 300, 400], "log10_rate_constant_cm3_per_molecule_and_s": {"ωB97M-V": [-19.5, -18.7, -18.2, -17.9], "PW6B95-D3(BJ)": [-19.5, -18.7, -18.2, -17.9], "PBE0-D3(BJ)": [-18.7, -18.2, -17.8, -17.5], "r²SCAN-D4": [-19.5, -18.8, -18.3, -17.9], "range": [0.8, 0.6, 0.5, 0.4]}, "ωB97M-V_log10_chance_per_collision": [-9.9, -9.2, -8.8, -8.4], "ωB97M-V_limited_at_300_°C_by": "a saddle", "ωB97M-V_tunnelling_factor_at_the_highest_saddle": [1.0, 1.0, 1.0, 1.0]}, "run_times": ["search over shapes, conformers and spins, with the learned potential OrbMol-v2, 3 runs (2 to 14 atoms): 10 to 45 s each on 4 vCPUs (AMD EPYC).", "ωB97X-D3(BJ) relaxations and vibrations, and single points in four functionals, in PySCF, 2 runs (13 to 14 atoms): 249 to 528 s each on 8 vCPUs (AMD EPYC).", "search over shapes, conformers and spins, with the learned potential OrbMol-v2 (25 atoms): 212 s on 16 vCPUs (AMD EPYC).", "ωB97X-D3(BJ) relaxations and vibrations, and single points in four functionals, in PySCF (25 atoms): 2,574 s on 16 vCPUs (AMD EPYC).", "ωB97X-D3(BJ) relaxations and vibrations, and single points in four functionals, in PySCF (2 atoms): 8 s on 4 vCPUs (AMD EPYC).", "search for a reaction's path, with the learned potential OrbMol-v2, 2 runs (27 atoms): 1,275 to 1,414 s each on 16 vCPUs (AMD EPYC).", "ωB97X-D3(BJ) saddle search and vibrations, and single points in four functionals, in PySCF, 2 runs (27 atoms): 3,248 to 3,957 s each on 16 vCPUs (AMD EPYC).", "ωB97X-D3(BJ) relaxation of a complex, its vibrations, and single points in four functionals, in PySCF, 2 runs (27 atoms): 4,631 to 5,870 s each on 16 vCPUs (AMD EPYC)."]}